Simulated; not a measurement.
{"formula": "Fr2TcBr6", "space_group": "Fm-3m", "property": "altermagnetism and spin splitting", "method": {"name": "r²SCAN+rVV10", "program": "dft", "known_error": "Its classing of a given order agreed with a second analysis for all 137 antiferromagnets in our tests, so it is as sure as the calculated order and structure."}, "notes": ["The values leave out spin–orbit coupling.", "The remaining notes are on the crystal's structure and ground state.", "Nearly all the compounds of Fr from which the hull is built are copies of like elements' compounds, so a missing competing phase is likelier than usual.", "Without a U, the gap in r²SCAN+rVV10 of a compound with moments on an open d shell can be several times too narrow.", "r²SCAN+rVV10 can choose the wrong magnetic order, or give one to a crystal that really has none."], "values": {"is_altermagnet": false, "largest_spin_moment_within_a_sphere_μB": 2.21}, "structure": {"cell": {"a": 10.757}, "sites": [["Fr", "8c", 0.25, 0.25, 0.25], ["Tc", "4a", 0, 0, 0], ["Br", "24e", 0.235, 0, 0]], "relaxed_in": "r²SCAN+rVV10", "starting_structure": "a guess, made by putting other elements into another crystal's structure, with its cell estimated from like compounds, by learned potentials and a fit to DFT's volumes"}, "ground_state": {"method": "r²SCAN+rVV10", "program": "dft", "energy_above_hull_meV_per_atom": 0, "magnetic_order": "antiferromagnetic"}, "notes_on_the_results": {"notes": ["In the calculated order, spins are opposed in 2/3 of the Tc–Tc pairs at 7.61 Å and in none at 10.76 Å. The real crystal's pattern can be another.", "It isn't an altermagnet, since a translation takes one spin's atoms to the other's, which makes the two spins' bands the same at every k-point. None of the orders that were searched is one."]}}